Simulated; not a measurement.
{"material": "Cm ScAl₃N₄(010) [wurtzite (11-20)] on Fd-3m Si(111)", "family": "junctions of semiconductors and insulators", "design": {"substrate": "Si", "film": "ScAl3N4", "fit": 1}, "method": "One abrupt interface between two stoichiometric slabs in vacuum, at 0 K, with the film strained to the substrate. Indices are on the axes of each space group's standard setting. Each crystal was relaxed beforehand in r²SCAN+rVV10 in VASP. The learned potential PET-MAD ranked its faces and endings, and with D3 chose the arrangement, and but for magnetic metals and some other magnets set the film's thinning and inner displacements and each slab's far face, which DFT holds as they are. r²SCAN+rVV10 in our DFT code (PAW, 480 eV, dipole correction) relaxed up to 6 Å on each side of the interface, and the same atoms of each slab alone, for up to three pairs of endings. The values are those of the pair with the highest work of separation less the cost of its two cuts, which is the potential's less what the bare slabs gain in DFT. A bare slab of diamond, Si, Ge or SiC is then run again, as a single point, from parallel and opposed spins on its atoms that lack a fourth neighbour. If that lowers it by over 0.02 J/m², the joined cell is run from the same start. A cell that spin lowers by over 0.005 J/m², and leaves with a force of over 0.3 eV/Å, is relaxed again with it, and each cell's lowest state counts. That is done for the first pair of endings, and for any other that trails it by less than the first's bare slabs gain plus 0.15 J/m², and their ranking then counts each joined cell's gain too. Band edges are those of the unstrained bulk crystals in HSE06, plus any spin–orbit shift, lined up by the atoms' potentials in each slab's middle, and followed to the interface along any field there.", "check_against_measurements": {"summary": "The valence offsets were compared with published measurements on 103 pairs, whatever face was measured, and the conduction offsets on 40, many of them derived from measured gaps. They were 0.91 and 0.93 eV off (root mean square). Half of the valence offsets were within 0.38 eV, but 19 missed by over 1 eV, and the worst by 3.9 eV. Sorted afterwards, those with a face that is said to be made neutral by a partly filled plane, or with a warning of a field, did no better than predicting no change, and those with a gap of over 6 eV were about 1.2 eV off. The work and the dipole are unchecked. About a fifth of the library was added after this comparison: most of its magnets, ordered alloys and semimetals, every crystal of over 24 atoms, and those with Pr, Nd or a noble gas.", "properties": {"valence offset": {"bar": "missed, with a mean error in a change of 0.92 eV, against a bar of 0.35 and 1.76 for predicting no change", "least_change_taken_as_resolved": "0.95 eV"}, "conduction offset": {"bar": "missed, with a mean error in a change of 0.70 eV, against a bar of 0.35 and 1.42 for predicting no change", "least_change_taken_as_resolved": "0.95 eV"}}}, "known_limit": "Our DFT code often warns that a k-mesh, which is shifted off Γ, lacks the crystal's symmetry. For 107 bulk crystals with that warning, the HSE06 gaps were within 0.1 eV of VASP's. Its effect on the slabs is untested.", "warnings": ["ScAl₃N₄ is a small ordered cell, which stands for a crystal whose mixed atoms are usually disordered. Its gap and band edges may differ from a random one's by a few tenths of an eV.", "Nothing tests how far the two crystals would react in time, or whether this interface could be grown. Other faces, endings or oxygen contents can give very different values."], "caution": "Some of these results are doubtful; see the notes after them.", "substrate": {"formula": "Si", "space_group": "Fd-3m", "lattice_lengths_A": [5.431, 5.431, 5.431], "face": "(111)", "cells_in_the_ending": 1, "outer_planes_before_relaxing": "Si, Si at 0.8 Å", "hse06_gap_eV": 1.12, "r2scan_rvv10_gap_without_spin_orbit_coupling_eV": 0.72, "spin_orbit_coupling_included": false, "bare_ionisation_energy_eV": 5.17, "bare_electron_affinity_eV": 4.06}, "film": {"formula": "ScAl3N4", "space_group": "Cm", "lattice_lengths_A": [11.554, 3.202, 5.592], "face": "(010)", "cells_in_the_ending": 1, "outer_planes_before_relaxing": "ScAl₃N₄, ScAl₃N₄ at 1.6 Å", "on_the_relaxed_bare_face": "each element's outermost atom lies at a depth of 0.0 Å for Sc, 0.1 Å for N and 0.5 Å for Al", "note": "The lattice lengths are the unstrained crystal's, and the bare levels the strained film's.", "hse06_gap_eV": 5.04, "r2scan_rvv10_gap_without_spin_orbit_coupling_eV": 4.23, "spin_orbit_coupling_included": false, "bare_ionisation_energy_eV": 6.07, "bare_electron_affinity_eV": 1.03}, "fit": "2 cells of ScAl₃N₄(010) on 9 of Si(111), with [001] along [10-1], in 114.9 Å² and 345 atoms; the film is strained by +3.0% and −1.3% in the plane and −0.4% along its normal", "values": {"valence_offset_eV": -2.59, "conduction_offset_eV": 1.33, "work_of_separation_J_per_m2": 1.91, "shortest_distance_across_A": 1.78, "interface_dipole_eV": -1.7, "alignment": "straddling (type I), with the lower conduction edge in Si and the higher valence edge in Si"}, "standard_errors": {}, "definitions": {"valence_offset_eV": "The film's valence edge less the substrate's.", "conduction_offset_eV": "The film's conduction edge less the substrate's.", "work_of_separation_J_per_m2": "The energy to part the interface into two relaxed slabs, with the film still strained.", "shortest_distance_across_A": "The shortest distance between an atom of the substrate and one of the film.", "interface_dipole_eV": "How far joining raises the film's levels against the substrate's, from where a common vacuum level puts them."}, "search": ["the learned potential PET-MAD, with D3's dispersion, relaxed 32 placings, and has a work of separation of 2.08 J/m² for this one", "Si ends, before relaxing and in one cell of its face, in Si, Si at 0.8 Å", "ScAl₃N₄ ends, before relaxing and in one cell of its face, in ScAl₃N₄, ScAl₃N₄ at 1.6 Å", "ScAl₃N₄'s indices are on its ordered cell's axes, and its (010) is the (11-20) face of its parent wurtzite", "the far face of Si, away from the interface, is capped with hydrogen, which the count of atoms includes"], "other_endings": [], "bonding": "shortest distance across 1.78 Å (N–Si, the film's atom first); contacts within 1.17 times their covalent radii and 0.7 Å of both atoms' shortest: N–Si 4.3 per nm² at 1.78–1.82 Å, Al–Si 2.6 per nm² at 2.43–2.64 Å, Sc–Si 3.5 per nm² at 2.64–2.82 Å", "structure": {"cell_A": [[11.521, 0.0, 0.0], [-5.76, 9.977, 0.0], [0.0, 0.0, 57.6]], "symbols": "Si Si Si Si Si Si Si Si Si Si Si Si Si Si Si Si H Si Si Si Si Si Si Si Si Si Si Si Si Si Si Si Si H Si Si Si Si Si Si Si Si Si Si Si Si Si Si Si Si H Si Si Si Si Si Si Si Si Si Si Si Si Si Si Si Si H Si Si Si Si Si Si Si Si Si Si Si Si Si Si Si Si H Si Si Si Si Si Si Si Si Si Si Si Si Si Si Si Si H Si Si Si Si Si Si Si Si Si Si Si Si Si Si Si Si H Si Si Si Si Si Si Si Si Si Si Si Si Si Si Si Si H Si Si Si Si Si Si Si Si Si Si Si Si Si Si Si Si H Sc Al Al Al N N N N Sc Al Al Al N N N N Sc Al Al Al N N N N Sc Al Al Al N N N N Sc Al Al Al N N N N Sc Al Al Al N N N N Sc Al Al Al N N N N Sc Al Al Al N N N N Sc Al Al Al N N N N Sc Al Al Al N N N N Sc Al Al Al N N N N Sc Al Al Al N N N N Sc Al Al Al N N N N Sc Al Al Al N N N N Sc Al Al Al N N N N Sc Al Al Al N N N N Sc Al Al Al N N N N Sc Al Al Al N N N N Sc Al Al Al N N N N Sc Al Al Al N N N N Sc Al Al Al N N N N Sc Al Al Al N N N N Sc Al Al Al N N N N Sc Al Al Al N N N N", "substrate_atoms": 153, "positions_from_the_learned_potential_A": [[0.01, 0.0, 8.33], [1.93, 1.11, 9.08], [1.93, 1.11, 11.43], [0.01, 2.22, 12.21], [-0.0, 2.22, 14.56], [0.0, 0.0, 15.34], [0.0, 0.0, 17.69], [1.92, 1.11, 18.48], [1.92, 1.11, 20.83], [0.0, 2.22, 21.61], [0.0, 2.22, 23.96], [0.0, 0.0, 24.75], [11.46, 0.03, 27.09], [1.87, 1.15, 27.77], [1.89, 1.21, 30.06], [0.21, 2.44, 31.19], [0.01, 0.01, 6.83], [-1.91, 3.33, 8.33], [0.01, 4.44, 9.08], [0.01, 4.44, 11.43], [-1.91, 5.55, 12.21], [-1.92, 5.54, 14.56], [-1.92, 3.33, 15.34], [-1.92, 3.33, 17.69], [-0.0, 4.43, 18.48], [-0.0, 4.43, 20.83], [-1.92, 5.54, 21.61], [-1.92, 5.54, 23.96], [-1.92, 3.33, 24.75], [-1.87, 3.35, 27.13], [-0.01, 4.53, 28.03], [-0.03, 4.65, 30.49], [-2.24, 5.44, 31.29], [-1.91, 3.33, 6.83], [-3.83, 6.66, 8.33], [-1.91, 7.76, 9.08], [-1.91, 7.76, 11.43], [-3.83, 8.87, 12.21], [-3.84, 8.87, 14.56], [-3.84, 6.65, 15.34], [-3.84, 6.65, 17.69], [-1.92, 7.76, 18.48], [-1.92, 7.76, 20.83], [-3.84, 8.87, 21.61], [-3.84, 8.87, 23.96], [-3.84, 6.65, 24.75], [7.68, 6.61, 27.07], [-1.95, 7.73, 27.93], [-2.01, 7.69, 30.31], [-4.06, 8.99, 30.79], [-3.83, 6.66, 6.83], [3.85, 0.0, 8.33], [5.77, 1.11, 9.08], [5.77, 1.11, 11.43], [3.85, 2.22, 12.21], [3.84, 2.22, 14.56], [-1.92, 9.98, 15.34], [-1.92, 9.98, 17.69], [5.76, 1.11, 18.48], [5.76, 1.11, 20.83], [3.84, 2.22, 21.61], [3.84, 2.22, 23.96], [3.84, 0.0, 24.75], [-1.97, 9.95, 27.09], [5.73, 0.99, 27.88], [5.65, 0.79, 30.22], [3.84, 2.11, 30.97], [3.85, 0.01, 6.83], [1.93, 3.33, 8.33], [3.85, 4.44, 9.08], [3.85, 4.44, 11.43], [1.93, 5.55, 12.21], [1.92, 5.54, 14.56], [1.92, 3.33, 15.34], [1.92, 3.33, 17.69], [3.84, 4.43, 18.48], [3.84, 4.43, 20.83], [1.92, 5.54, 21.61], [1.92, 5.54, 23.96], [1.92, 3.33, 24.75], [1.88, 3.38, 27.1], [3.85, 4.41, 27.84], [3.94, 4.3, 30.16], [2.27, 5.56, 31.18], [1.93, 3.33, 6.83], [0.01, 6.66, 8.33], [1.93, 7.76, 9.08], [1.93, 7.76, 11.43], [0.01, 8.87, 12.21], [-0.0, 8.87, 14.56], [0.0, 6.65, 15.34], [0.0, 6.65, 17.69], [1.92, 7.76, 18.48], [1.92, 7.76, 20.83], [0.0, 8.87, 21.61], [0.0, 8.87, 23.96], [0.0, 6.65, 24.75], [0.0, 6.69, 27.12], [1.96, 7.75, 27.87], [2.12, 7.76, 30.21], [0.09, 8.5, 31.18], [0.01, 6.66, 6.83], [7.69, 0.0, 8.33], [9.61, 1.11, 9.08], [9.61, 1.11, 11.43], [7.69, 2.22, 12.21], [7.68, 2.22, 14.56], [7.68, 0.0, 15.34], [7.68, 0.0, 17.69], [9.6, 1.11, 18.48], [9.6, 1.11, 20.83], [7.68, 2.22, 21.61], [7.68, 2.22, 23.96], [7.68, 0.0, 24.75], [7.73, 0.02, 27.14], [9.61, 1.19, 28.06], [9.63, 1.23, 30.53], [7.33, 2.17, 31.01], [7.69, 0.01, 6.83], [5.77, 3.33, 8.33], [7.69, 4.44, 9.08], [7.69, 4.44, 11.43], [5.77, 5.55, 12.21], [5.76, 5.54, 14.56], [5.76, 3.33, 15.34], [5.76, 3.33, 17.69], [7.68, 4.43, 18.48], [7.68, 4.43, 20.83], [5.76, 5.54, 21.61], [5.76, 5.54, 23.96], [5.76, 3.33, 24.75], [5.75, 3.24, 27.09], [7.68, 4.38, 27.81], [7.58, 4.33, 30.11], [5.77, 5.54, 30.9], [5.77, 3.33, 6.83], [3.85, 6.66, 8.33], [5.77, 7.76, 9.08], [5.77, 7.76, 11.43], [3.85, 8.87, 12.21], [3.84, 8.87, 14.56], [3.84, 6.65, 15.34], [3.84, 6.65, 17.69], [5.76, 7.76, 18.48], [5.76, 7.76, 20.83], [3.84, 8.87, 21.61], [3.84, 8.87, 23.96], [3.84, 6.65, 24.75], [3.84, 6.61, 27.05], [5.75, 7.75, 27.69], [5.76, 7.69, 29.95], [4.12, 8.91, 31.02], [3.85, 6.66, 6.83], [-0.1, 2.45, 50.77], [-1.89, 4.67, 50.18], [-0.39, 7.2, 50.31], [3.97, 9.78, 50.29], [9.49, 2.91, 50.46], [-0.24, 5.4, 50.41], [3.83, 8.02, 50.69], [-0.15, 0.5, 50.41], [-3.06, 7.43, 49.11], [-4.97, 9.82, 48.98], [2.73, 2.3, 49.0], [0.85, 4.83, 48.97], [6.43, 7.91, 48.97], [2.71, 0.34, 48.96], [0.97, 2.96, 49.09], [2.71, 5.34, 48.92], [-0.15, 2.4, 47.45], [-2.11, 4.77, 47.33], [-0.21, 7.3, 47.37], [3.72, 9.82, 47.35], [9.32, 2.86, 47.37], [-0.19, 5.32, 47.37], [3.79, 7.94, 47.44], [-0.16, 0.32, 47.36], [-3.06, 7.37, 45.8], [-5.0, 9.75, 45.8], [2.67, 2.3, 45.8], [0.82, 4.83, 45.8], [6.43, 7.85, 45.8], [2.68, 0.34, 45.8], [0.92, 2.95, 45.8], [2.71, 5.29, 45.8], [-0.18, 2.38, 44.2], [-2.12, 4.76, 44.2], [-0.21, 7.29, 44.2], [3.7, 9.82, 44.2], [9.31, 2.86, 44.2], [-0.2, 5.33, 44.2], [3.8, 7.94, 44.2], [-0.17, 0.3, 44.2], [-3.06, 7.37, 42.61], [-5.0, 9.75, 42.61], [2.67, 2.3, 42.61], [0.82, 4.83, 42.61], [6.43, 7.85, 42.61], [2.68, 0.34, 42.61], [0.92, 2.95, 42.61], [2.71, 5.29, 42.61], [-0.18, 2.38, 41.02], [-2.12, 4.76, 41.01], [-0.21, 7.29, 41.02], [3.7, 9.82, 41.01], [9.31, 2.86, 41.02], [-0.2, 5.33, 41.01], [3.8, 7.94, 41.02], [-0.17, 0.3, 41.01], [-3.06, 7.37, 39.42], [-5.0, 9.75, 39.42], [2.67, 2.3, 39.42], [0.82, 4.83, 39.42], [6.43, 7.85, 39.42], [2.68, 0.34, 39.42], [0.92, 2.95, 39.42], [2.71, 5.29, 39.42], [-0.17, 2.41, 37.81], [-2.12, 4.78, 37.82], [-0.2, 7.31, 37.81], [3.71, 9.82, 37.9], [9.31, 2.89, 37.82], [-0.19, 5.33, 37.79], [3.81, 7.94, 37.83], [-0.18, 0.34, 37.86], [-3.06, 7.36, 36.18], [-4.96, 9.74, 36.36], [2.68, 2.34, 36.23], [0.81, 4.82, 36.22], [6.45, 7.84, 36.41], [2.67, 0.38, 36.35], [0.89, 2.95, 36.12], [2.69, 5.26, 36.19], [-0.14, 2.22, 34.55], [-2.07, 4.8, 34.56], [-0.16, 7.38, 34.59], [3.77, 9.66, 34.88], [9.38, 2.87, 34.58], [-0.18, 5.37, 34.56], [3.82, 7.79, 34.68], [11.35, 0.17, 34.72], [-2.78, 7.84, 32.95], [-4.9, 9.42, 33.3], [2.7, 2.01, 33.12], [0.87, 4.68, 33.19], [6.8, 7.58, 33.58], [2.59, 0.18, 33.41], [0.91, 2.82, 32.82], [2.49, 5.55, 32.98], [5.66, 2.45, 50.77], [3.87, 4.67, 50.18], [5.37, 7.2, 50.31], [-1.79, 9.78, 50.29], [3.73, 2.91, 50.46], [5.52, 5.4, 50.41], [-1.93, 8.02, 50.69], [5.61, 0.5, 50.41], [2.7, 7.43, 49.11], [0.79, 9.82, 48.98], [8.49, 2.3, 49.0], [6.61, 4.83, 48.97], [0.67, 7.91, 48.97], [8.47, 0.34, 48.96], [6.73, 2.96, 49.09], [-3.05, 5.34, 48.92], [5.61, 2.4, 47.45], [3.65, 4.77, 47.33], [5.55, 7.3, 47.37], [-2.04, 9.82, 47.35], [3.56, 2.86, 47.37], [5.57, 5.32, 47.37], [-1.97, 7.94, 47.44], [5.6, 0.32, 47.36], [2.7, 7.37, 45.8], [0.76, 9.75, 45.8], [8.43, 2.3, 45.8], [6.58, 4.83, 45.8], [0.67, 7.85, 45.8], [8.44, 0.34, 45.8], [6.68, 2.95, 45.8], [-3.05, 5.29, 45.8], [5.58, 2.38, 44.2], [3.64, 4.76, 44.2], [5.55, 7.29, 44.2], [-2.06, 9.82, 44.2], [3.55, 2.86, 44.2], [5.56, 5.33, 44.2], [-1.96, 7.94, 44.2], [5.59, 0.3, 44.2], [2.7, 7.37, 42.61], [0.76, 9.75, 42.61], [8.43, 2.3, 42.61], [6.58, 4.83, 42.61], [0.67, 7.85, 42.61], [8.44, 0.34, 42.61], [6.68, 2.95, 42.61], [-3.05, 5.29, 42.61], [5.58, 2.38, 41.02], [3.64, 4.76, 41.01], [5.55, 7.29, 41.02], [-2.06, 9.82, 41.01], [3.55, 2.86, 41.02], [5.56, 5.33, 41.01], [-1.96, 7.94, 41.02], [5.59, 0.3, 41.01], [2.7, 7.37, 39.42], [0.76, 9.75, 39.42], [8.43, 2.3, 39.42], [6.58, 4.83, 39.42], [0.67, 7.85, 39.42], [8.44, 0.34, 39.42], [6.68, 2.95, 39.42], [-3.05, 5.29, 39.42], [5.59, 2.4, 37.78], [3.63, 4.75, 37.83], [5.54, 7.26, 37.91], [-2.06, 9.82, 37.88], [3.55, 2.87, 37.81], [5.56, 5.29, 37.81], [-1.96, 7.93, 37.8], [5.59, 0.32, 37.87], [2.68, 7.32, 36.28], [0.78, 9.82, 36.31], [8.45, 2.31, 36.25], [6.61, 4.8, 36.24], [0.7, 7.9, 36.18], [8.47, 0.35, 36.33], [6.7, 2.95, 36.12], [-3.03, 5.28, 36.16], [5.6, 2.62, 34.41], [3.6, 4.85, 34.55], [5.55, 7.24, 34.91], [-2.02, 9.87, 34.85], [3.5, 2.93, 34.56], [5.57, 5.26, 34.64], [-1.85, 8.0, 34.7], [5.53, 0.53, 34.83], [2.68, 7.87, 32.98], [6.6, 0.16, 33.37], [8.58, 1.86, 33.28], [6.71, 5.76, 33.12], [0.46, 8.3, 32.91], [8.44, 0.05, 33.45], [6.84, 2.09, 32.71], [-2.85, 5.5, 32.96]], "relaxed_positions_A": [[0.01, 0.0, 8.33], [1.93, 1.11, 9.08], [1.93, 1.11, 11.43], [0.01, 2.22, 12.21], [0.0, 2.22, 14.56], [0.0, 0.0, 15.34], [0.0, 0.0, 17.69], [1.92, 1.11, 18.48], [1.92, 1.11, 20.83], [0.0, 2.22, 21.61], [0.0, 2.22, 23.96], [0.0, 0.0, 24.75], [11.47, 0.04, 27.1], [1.89, 1.16, 27.78], [1.92, 1.23, 30.08], [0.22, 2.48, 31.17], [0.01, 0.01, 6.83], [-1.91, 3.33, 8.33], [0.01, 4.44, 9.08], [0.01, 4.44, 11.43], [-1.91, 5.55, 12.21], [-1.92, 5.54, 14.56], [-1.92, 3.33, 15.34], [-1.92, 3.33, 17.69], [0.0, 4.43, 18.48], [0.0, 4.43, 20.83], [-1.92, 5.54, 21.61], [-1.92, 5.54, 23.96], [-1.92, 3.33, 24.75], [-1.86, 3.34, 27.13], [0.01, 4.53, 28.01], [-0.01, 4.71, 30.5], [-2.23, 5.44, 31.31], [-1.91, 3.33, 6.83], [-3.83, 6.66, 8.33], [-1.91, 7.76, 9.08], [-1.91, 7.76, 11.43], [-3.83, 8.87, 12.21], [-3.84, 8.87, 14.56], [-3.84, 6.65, 15.34], [-3.84, 6.65, 17.69], [-1.92, 7.76, 18.48], [-1.92, 7.76, 20.83], [-3.84, 8.87, 21.61], [-3.84, 8.87, 23.96], [-3.84, 6.65, 24.75], [7.69, 6.62, 27.08], [-1.94, 7.74, 27.94], [-2.0, 7.7, 30.32], [-4.05, 9.02, 30.82], [-3.83, 6.66, 6.83], [3.85, 0.0, 8.33], [5.77, 1.11, 9.08], [5.77, 1.11, 11.43], [3.85, 2.22, 12.21], [3.84, 2.22, 14.56], [-1.92, 9.98, 15.34], [-1.92, 9.98, 17.69], [5.76, 1.11, 18.48], [5.76, 1.11, 20.83], [3.84, 2.22, 21.61], [3.84, 2.22, 23.96], [3.84, 0.0, 24.75], [-1.96, 9.95, 27.1], [5.74, 1.0, 27.89], [5.67, 0.8, 30.24], [3.88, 2.13, 31.0], [3.85, 0.01, 6.83], [1.93, 3.33, 8.33], [3.85, 4.44, 9.08], [3.85, 4.44, 11.43], [1.93, 5.55, 12.21], [1.92, 5.54, 14.56], [1.92, 3.33, 15.34], [1.92, 3.33, 17.69], [3.84, 4.43, 18.48], [3.84, 4.43, 20.83], [1.92, 5.54, 21.61], [1.92, 5.54, 23.96], [1.92, 3.33, 24.75], [1.89, 3.38, 27.1], [3.86, 4.42, 27.84], [3.94, 4.3, 30.16], [2.29, 5.57, 31.19], [1.93, 3.33, 6.83], [0.01, 6.66, 8.33], [1.93, 7.76, 9.08], [1.93, 7.76, 11.43], [0.01, 8.87, 12.21], [0.0, 8.87, 14.56], [0.0, 6.65, 15.34], [0.0, 6.65, 17.69], [1.92, 7.76, 18.48], [1.92, 7.76, 20.83], [0.0, 8.87, 21.61], [0.0, 8.87, 23.96], [0.0, 6.65, 24.75], [0.01, 6.69, 27.12], [1.97, 7.75, 27.87], [2.16, 7.77, 30.21], [0.12, 8.49, 31.19], [0.01, 6.66, 6.83], [7.69, 0.0, 8.33], [9.61, 1.11, 9.08], [9.61, 1.11, 11.43], [7.69, 2.22, 12.21], [7.68, 2.22, 14.56], [7.68, 0.0, 15.34], [7.68, 0.0, 17.69], [9.6, 1.11, 18.48], [9.6, 1.11, 20.83], [7.68, 2.22, 21.61], [7.68, 2.22, 23.96], [7.68, 0.0, 24.75], [7.74, 0.02, 27.15], [9.62, 1.19, 28.08], [9.67, 1.28, 30.59], [7.34, 2.19, 31.03], [7.69, 0.01, 6.83], [5.77, 3.33, 8.33], [7.69, 4.44, 9.08], [7.69, 4.44, 11.43], [5.77, 5.55, 12.21], [5.76, 5.54, 14.56], [5.76, 3.33, 15.34], [5.76, 3.33, 17.69], [7.68, 4.43, 18.48], [7.68, 4.43, 20.83], [5.76, 5.54, 21.61], [5.76, 5.54, 23.96], [5.76, 3.33, 24.75], [5.76, 3.25, 27.11], [7.69, 4.39, 27.81], [7.59, 4.35, 30.12], [5.76, 5.56, 30.92], [5.77, 3.33, 6.83], [3.85, 6.66, 8.33], [5.77, 7.76, 9.08], [5.77, 7.76, 11.43], [3.85, 8.87, 12.21], [3.84, 8.87, 14.56], [3.84, 6.65, 15.34], [3.84, 6.65, 17.69], [5.76, 7.76, 18.48], [5.76, 7.76, 20.83], [3.84, 8.87, 21.61], [3.84, 8.87, 23.96], [3.84, 6.65, 24.75], [3.85, 6.62, 27.05], [5.76, 7.76, 27.71], [5.77, 7.71, 29.98], [4.14, 8.95, 31.06], [3.85, 6.66, 6.83], [-0.13, 2.44, 50.79], [-1.92, 4.67, 50.2], [-0.42, 7.2, 50.33], [3.93, 9.77, 50.31], [9.45, 2.9, 50.48], [-0.27, 5.39, 50.42], [3.79, 8.02, 50.7], [-0.18, 0.5, 50.43], [-3.1, 7.43, 49.13], [-5.0, 9.82, 48.99], [2.7, 2.3, 49.02], [0.82, 4.83, 48.99], [6.4, 7.9, 48.99], [2.68, 0.34, 48.98], [0.94, 2.96, 49.11], [2.67, 5.34, 48.94], [-0.19, 2.4, 47.46], [-2.14, 4.77, 47.35], [-0.24, 7.3, 47.39], [3.69, 9.82, 47.36], [9.29, 2.86, 47.39], [-0.22, 5.32, 47.39], [3.76, 7.93, 47.45], [-0.19, 0.32, 47.37], [-3.09, 7.37, 45.81], [-5.04, 9.75, 45.81], [2.64, 2.3, 45.81], [0.79, 4.83, 45.81], [6.4, 7.84, 45.81], [2.64, 0.33, 45.81], [0.89, 2.95, 45.81], [2.68, 5.29, 45.81], [-0.21, 2.38, 44.22], [-2.16, 4.76, 44.22], [-0.24, 7.29, 44.22], [3.67, 9.82, 44.22], [9.28, 2.85, 44.22], [-0.24, 5.32, 44.22], [3.77, 7.94, 44.22], [-0.2, 0.3, 44.22], [-3.09, 7.37, 42.63], [-5.04, 9.75, 42.63], [2.64, 2.3, 42.63], [0.79, 4.83, 42.62], [6.4, 7.84, 42.63], [2.64, 0.33, 42.63], [0.89, 2.95, 42.63], [2.68, 5.29, 42.63], [-0.21, 2.38, 41.03], [-2.16, 4.76, 41.03], [-0.24, 7.29, 41.03], [3.67, 9.82, 41.03], [9.28, 2.85, 41.03], [-0.24, 5.32, 41.03], [3.77, 7.94, 41.03], [-0.2, 0.3, 41.03], [-3.09, 7.37, 39.44], [-5.04, 9.75, 39.44], [2.64, 2.3, 39.44], [0.79, 4.83, 39.44], [6.4, 7.84, 39.44], [2.64, 0.33, 39.44], [0.89, 2.95, 39.44], [2.68, 5.29, 39.44], [-0.2, 2.42, 37.8], [-2.15, 4.78, 37.82], [-0.24, 7.3, 37.81], [3.68, 9.81, 37.91], [9.28, 2.88, 37.84], [-0.22, 5.32, 37.81], [3.78, 7.93, 37.86], [-0.22, 0.35, 37.89], [-3.1, 7.38, 36.14], [-4.99, 9.74, 36.37], [2.66, 2.33, 36.23], [0.79, 4.82, 36.21], [6.41, 7.85, 36.45], [2.65, 0.37, 36.38], [0.87, 2.94, 36.13], [2.66, 5.28, 36.22], [-0.14, 2.22, 34.53], [-2.08, 4.79, 34.57], [-0.17, 7.38, 34.58], [3.76, 9.67, 34.89], [9.38, 2.85, 34.63], [-0.19, 5.38, 34.58], [3.81, 7.8, 34.7], [11.33, 0.17, 34.75], [-2.8, 7.81, 32.95], [-4.9, 9.43, 33.28], [2.69, 2.03, 33.13], [0.83, 4.71, 33.15], [6.82, 7.57, 33.66], [2.56, 0.23, 33.47], [0.91, 2.83, 32.82], [2.47, 5.57, 33.01], [5.63, 2.44, 50.79], [3.84, 4.67, 50.2], [5.34, 7.2, 50.33], [-1.83, 9.77, 50.31], [3.69, 2.9, 50.48], [5.49, 5.39, 50.42], [-1.97, 8.02, 50.7], [5.58, 0.5, 50.43], [2.66, 7.43, 49.13], [0.76, 9.82, 48.99], [8.46, 2.3, 49.02], [6.58, 4.83, 48.99], [0.64, 7.9, 48.99], [8.44, 0.34, 48.98], [6.7, 2.96, 49.11], [-3.09, 5.34, 48.94], [5.57, 2.4, 47.46], [3.62, 4.77, 47.35], [5.52, 7.3, 47.39], [-2.07, 9.82, 47.36], [3.53, 2.86, 47.39], [5.54, 5.32, 47.39], [-2.0, 7.93, 47.45], [5.57, 0.32, 47.37], [2.67, 7.37, 45.81], [0.72, 9.75, 45.81], [8.4, 2.3, 45.81], [6.55, 4.83, 45.81], [0.64, 7.84, 45.81], [8.4, 0.33, 45.81], [6.65, 2.95, 45.81], [-3.08, 5.29, 45.81], [5.55, 2.38, 44.22], [3.6, 4.76, 44.22], [5.52, 7.29, 44.22], [-2.09, 9.82, 44.22], [3.52, 2.85, 44.22], [5.52, 5.32, 44.22], [-1.99, 7.94, 44.22], [5.56, 0.3, 44.22], [2.67, 7.37, 42.63], [0.72, 9.75, 42.63], [8.4, 2.3, 42.63], [6.55, 4.83, 42.62], [0.64, 7.84, 42.63], [8.4, 0.33, 42.63], [6.65, 2.95, 42.63], [-3.08, 5.29, 42.63], [5.55, 2.38, 41.03], [3.6, 4.76, 41.03], [5.52, 7.29, 41.03], [-2.09, 9.82, 41.03], [3.52, 2.85, 41.03], [5.52, 5.32, 41.03], [-1.99, 7.94, 41.03], [5.56, 0.3, 41.03], [2.67, 7.37, 39.44], [0.72, 9.75, 39.44], [8.4, 2.3, 39.44], [6.55, 4.83, 39.44], [0.64, 7.84, 39.44], [8.4, 0.33, 39.44], [6.65, 2.95, 39.44], [-3.08, 5.29, 39.44], [5.57, 2.41, 37.77], [3.6, 4.75, 37.83], [5.51, 7.24, 37.92], [-2.08, 9.8, 37.89], [3.52, 2.87, 37.84], [5.53, 5.28, 37.84], [-2.0, 7.91, 37.81], [5.56, 0.33, 37.89], [2.66, 7.34, 36.28], [0.75, 9.82, 36.31], [8.43, 2.3, 36.25], [6.59, 4.8, 36.24], [0.67, 7.9, 36.2], [8.45, 0.34, 36.36], [6.68, 2.95, 36.13], [-3.05, 5.29, 36.18], [5.58, 2.65, 34.38], [3.57, 4.87, 34.55], [5.54, 7.25, 34.93], [-2.03, 9.89, 34.85], [3.48, 2.96, 34.6], [5.54, 5.27, 34.66], [-1.85, 8.03, 34.7], [5.52, 0.56, 34.84], [2.67, 7.88, 32.97], [6.58, 0.18, 33.37], [8.62, 1.86, 33.25], [6.7, 5.77, 33.15], [0.45, 8.32, 32.94], [8.42, 0.06, 33.49], [6.85, 2.13, 32.74], [-2.86, 5.51, 32.98]], "largest_force_eV_per_A": 0.065}, "spins_of_the_dangling_bonds": ["from a start with opposed spins, and in our DFT code's spheres, the 9 atoms with dangling bonds on Si's joining face keep 0.23 µB, of both signs, when it's bare, and next to none in the joined cell", "spin on the dangling bonds of its joining face lowers Si's bare slab by 0.21 J/m², once it's relaxed again", "starting the dangling bonds with spin lowers the joined cell by next to nothing"], "notes_on_the_results": {"warnings": ["Alone, the slab of Si isn't fully reconstructed, and only its spins keep states out of the depths of its gap. Its bare levels, the dipole and the work may therefore be far from a real surface's, and so may the line-up where the crystals hardly bond.", "The joined cell has next to no gap in r²SCAN, so the offsets depend on how the states there are filled.", "The dangling bonds' spins were started only in the collinear ways that the method names, on structures that were found without them. r²SCAN often favours magnetism too much, and the real face may have none."]}, "run_times": ["structure search with the learned potential PET-MAD and D3 (345 atoms): 792 s on 16 vCPUs (Intel Xeon).", "r²SCAN+rVV10 potentials and edges of a bulk crystal in our DFT code, 2 runs (2 to 8 atoms): 4 to 5 s each on 16 vCPUs (AMD EPYC, Intel Xeon).", "HSE06 band edges of a bulk crystal in our DFT code, 2 runs (2 to 8 atoms): 6 to 8 s each on 16 vCPUs (AMD EPYC, Intel Xeon).", "r²SCAN+rVV10 relaxation of a slab in our DFT code, 3 runs (153 to 345 atoms): 81 to 824 s each on 16 vCPUs (AMD EPYC).", "r²SCAN+rVV10 single point of a slab in our DFT code, 3 runs (153 to 345 atoms): 32 to 263 s each on 16 vCPUs (AMD EPYC).", "r²SCAN+rVV10 single point of a slab, from further starts of its spins, in our DFT code, 3 runs (153 atoms): 92 to 157 s each on 16 vCPUs (AMD EPYC, Intel Xeon).", "r²SCAN+rVV10 relaxation of a slab, from further starts of its spins, in our DFT code (153 atoms): 613 s on 16 vCPUs (Intel Xeon).", "r²SCAN+rVV10 single point of a slab, from further starts of its spins, in our DFT code (345 atoms): 478 s on 60 vCPUs (Intel Xeon).", "HSE06 band edges of Si, at listed points and over the zone, in our DFT code (2 atoms): 7 s on 16 vCPUs (AMD EPYC).", "HSE06 band edges of ScAl₃N₄, at listed points and over the zone, in our DFT code (8 atoms): 13 s on 16 vCPUs (AMD EPYC)."]}